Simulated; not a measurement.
{"series": "Paramagnetic pairs with an interstitial C in diamond, at the charge 0", "what_changes": "its partner (a small v is a vacancy)", "about": "These values are gathered from the members' own records, and the series may have further members that aren't given here. A pair of members is compared in the methods that have both. The methods disagree on it if two put it in opposite orders, each by more than any stated margin, and it's otherwise too close to tell if one is within that margin. Signs are counted likewise. A percentage is null where the mean size is within the margin. Agreement between methods doesn't show that they're right.", "quantities": [{"quantity": "the principal hyperfine coupling of ¹³C, for the shell and along the axis where it's largest in HSE06, in MHz", "methods_and_checks": ["These are calculated by DFT in VASP, in HSE06, a dielectric-dependent PBE0, r²SCAN and PBEsol, all at HSE06's static structure, with no spin–orbit coupling. Even in the hybrids, a small isotropic part can be off by tens of per cent or more for that reason, as each record's tests on radicals show. Each cell has one k-point. For the same spin density a coupling goes as 1/S. Against measured couplings, HSE06's median error in size was 7% for nuclei other than transition-metal guests' own, which passed our check, and 39% for those, which missed it: d³ and d⁵ ions were too small, and the d⁷ and d⁸ ions of Co, Ni and Cu too large."], "members": [{"member": "Al_C, S = 1/2", "HSE06": 251.0, "DD-PBE0": 240.0, "r²SCAN": 305.0, "PBEsol": 202.0}, {"member": "As_C, S = 1/2", "note": "Its name describes its structure poorly.", "HSE06": 238.0, "DD-PBE0": 228.0, "r²SCAN": 291.0, "PBEsol": 194.0}, {"member": "B_C, S = 1/2", "HSE06": 253.0, "DD-PBE0": 241.0, "r²SCAN": 308.0, "PBEsol": 200.0}, {"member": "H_i, S = 1/2", "HSE06": 247.0, "DD-PBE0": 237.0, "r²SCAN": 300.0, "PBEsol": 200.0}], "agreement": {"margin": 1.0, "all methods": {"on_each_member's_sign": {"agree": 4, "disagree": 0}, "on_each_pair's_order": {"agree": 4, "disagree": 1, "too_close_to_tell": 1}}, "DD-PBE0 against HSE06": {"on_each_member's_sign": {"agree": 4, "disagree": 0}, "on_each_pair's_order": {"agree": 5, "disagree": 0, "too_close_to_tell": 1}, "mean_difference": -10.8, "mean_absolute_difference_as_percent_of_the_mean_size": 4.3, "mean_absolute_difference_in_changes_between_members_as_percent_of_their_mean_size": 14.3}, "r²SCAN against HSE06": {"on_each_member's_sign": {"agree": 4, "disagree": 0}, "on_each_pair's_order": {"agree": 6, "disagree": 0}, "mean_difference": 53.8, "mean_absolute_difference_as_percent_of_the_mean_size": 21.7, "mean_absolute_difference_in_changes_between_members_as_percent_of_their_mean_size": 14.3}, "PBEsol against HSE06": {"on_each_member's_sign": {"agree": 4, "disagree": 0}, "on_each_pair's_order": {"agree": 4, "disagree": 1, "too_close_to_tell": 1}, "mean_difference": -48.2, "mean_absolute_difference_as_percent_of_the_mean_size": 19.5, "mean_absolute_difference_in_changes_between_members_as_percent_of_their_mean_size": 59.2}}}]}